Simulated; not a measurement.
{"subject": "Diffusion of Sb in place of Si, with one Si vacancy, along the (110) twin boundary of NiSi (MnP type)", "series": ["Vacancies, alone or with a guest, diffusing along the (110) twin boundary of NiSi (MnP type), in which the moving element changes", "Diffusion of Sb in place of Si, with one Si vacancy, along grain boundaries of NiSi (MnP type), in which the boundary changes"], "method": "Plane-wave PAW r²SCAN, at a cutoff of 480 eV, with no spin–orbit coupling, zero-point energy, tunnelling or entropy. The periodic cell has 144 sites and one defect, 8.3 Å from its images. Its size is fixed, as are the atoms at its second boundary, 12.5 Å away. The perfect crystal's cell has 96 sites, and meshes that are about as dense. A learned potential proposed the defect's forms and the hops between them, some of several atoms at once, within about 4.5 Å of the boundary. An optimiser of ours then relaxed on r²SCAN's forces the forms that might be lowest, and the forms and saddles of the lowest routes, aiming at 0.03 eV/Å, on 6 k-points and with a Gaussian smearing of 0.25 eV. Those runs had no spin. It passed by those of the host's hops that the potential, corrected by the case's DFT results, put about 0.3 eV or more under their route's top. Hops in which atoms pass from site to site in a ring round the cell, or that take an antisite about half its width from the rest of the defect, were left out. Each relaxed hop was traced from end to end, in steps that move no atom by more than about 1 Å, so a short one may have no points but its ends and its top. No frequencies were calculated. Each energy is a single point on 36 k-points, with a search for lower electronic states, extrapolated from a smearing of 0.15 eV. There the program solves a few k-points and interpolates to the rest, and the search's trials take a coarser mesh. The other methods are such single points on r²SCAN's deciding structures, on 36 k-points, scaled to their own volume of NiSi: PBEsol (360 eV, lengths × 0.9978) and RPBE (360 eV, lengths × 1.0162). Lengths, charges and moments are r²SCAN's. A route is a chain of hops that carries Sb on without end, at least partly along the named direction, and its migration barrier is its highest point over that defect's lowest form. A guest and its vacancy or extra atom travel together, within about half the cell's width, so routes on which they part are left out. Of the host's atoms only Si was sent from site to site, so forms and routes with antisites weren't sought, though any that turned up count. They could raise or lower the barrier. Each migration barrier counts from the lowest state in its own cell, so where the boundary binds the mover it can have a higher one than the crystal and still carry more.", "known_errors": "In random cases without a gap, a second search, twice as hard and on another potential, changed the easiest direction's value by 0.03 eV on average (2% of the mean value), and by over 0.1 eV in 4 of 32, and the other direction's by 0.02 eV on average (1% of the mean value), and by over 0.1 eV in 3 of 32. In tests, mostly of metals' grain boundaries, a new search in a cell of about twice the area changed the easiest direction's value by 0.15 eV on average (8% of the mean value), and by over 0.1 eV in 7 of 12, and the other direction's by 0.13 eV on average (6% of the mean value), and by over 0.1 eV in 3 of 11. One ordered boundary or interface at 0 K isn't a real one, which is more disordered and has many routes. ", "lab_check": "Too few measurements could be compared to pass or fail our migration barriers in conducting compounds. The mean error of r²SCAN was 1.56 eV for 3 loosely measured activation energies of guests in films of TiN (205% of their size, with all of ours too high). Such measurements disagree widely, and a film may have open gaps between its grains.", "clean_boundary": {"method": "r²SCAN", "crystal": "MnP type", "disorientation_deg": 66.63, "energy_J_m2": 0.647, "excess_volume_A": -0.05, "work_of_separation_J_m2": 3.24, "roomiest_hole_radius_A": 1.94, "roomiest_hole_radius_in_the_bulk_A": 1.93, "repeat_in_coincidence_cells": 1, "found_by": "A search of 999 trials on interatomic potentials, ranked by the learned PET-MAD, varied the grains' slide, the boundary's number of atoms and its repeat, at the crystal's composition. r²SCAN relaxed the lowest candidates, and this is the lowest of those that ended soundly, or the simplest that ties with it."}, "in_the_perfect_crystal": [{"defect": "Sb in place of Si, with one Si vacancy", "searched": {"PET-MAD": {"starts": 53, "forms": 22, "paths": 117}, "r²SCAN": {"forms": 5, "paths": 5, "further_tops_looked_at": 1}}, "forms": [{"form": "A", "Sb": {"neighbours_A": {"Ni": [2.39, 2.43, 2.45, 2.48, 2.52, 2.62], "Si": [2.72]}, "next_atom_beyond_those_A": 3.05, "Voronoi_volume_A3": 15.2, "from_the_nearest_Si_site_A": 0.2, "Bader_charge_e": 0.37}, "emptiest_Si_site_before_it_was_emptied": {"neighbours_A": {"Ni": [2.26, 2.31, 2.31, 2.36, 2.39, 2.39], "Si": [2.65, 2.65]}, "next_atom_beyond_those_A": 3.16, "Voronoi_volume_A3": 12.3}, "nearest_atom_to_that_site_now_A": 2.27, "Sb_to_that_A": 2.45, "over_the_lowest_form_eV": {"r²SCAN": 0.0}}, {"form": "B", "Sb": {"neighbours_A": {"Ni": [2.41, 2.43, 2.44, 2.49, 2.49, 2.5]}, "next_atom_beyond_those_A": 2.79, "Voronoi_volume_A3": 14.1, "from_the_nearest_Si_site_A": 0.05, "Bader_charge_e": 0.38}, "emptiest_Si_site_before_it_was_emptied": {"neighbours_A": {"Ni": [2.26, 2.31, 2.31, 2.36, 2.39, 2.39], "Si": [2.65, 2.65]}, "next_atom_beyond_those_A": 3.16, "Voronoi_volume_A3": 12.3}, "nearest_atom_to_that_site_now_A": 2.25, "Sb_to_that_A": 5.64, "over_the_lowest_form_eV": {"r²SCAN": 0.41}}], "main_hops": [{"hop": 1, "between_forms": ["A", "A"], "atoms_that_move_A": [["Sb", 2.26]], "Sb_at_the_top": {"neighbours_A": {"Ni": [2.3, 2.3]}, "next_atom_beyond_those_A": 2.79, "Voronoi_volume_A3": 16.0, "Bader_charge_e": 0.35}, "top_over_its_two_ends_eV": {"r²SCAN": [0.84, 0.84]}, "top_over_the_lowest_form_eV": {"r²SCAN": 0.84}}, {"hop": 2, "between_forms": ["one that isn't listed", "B"], "atoms_that_move_A": [["Si", 2.41]], "Si_at_the_top": {"neighbours_A": {"Ni": [2.14, 2.15]}, "next_atom_beyond_those_A": 2.47, "Voronoi_volume_A3": 14.3, "Bader_charge_e": 0.63}, "top_over_the_lowest_form_eV": {"r²SCAN": 1.41}}, {"hop": 3, "between_forms": ["A", "B"], "atoms_that_move_A": [["Si", 3.13]], "Si_at_the_top": {"neighbours_A": {"Ni": [2.17, 2.17, 2.19, 2.32], "Si": [2.3, 2.53]}, "next_atom_beyond_those_A": 2.89, "Voronoi_volume_A3": 13.1, "Bader_charge_e": 0.47}, "top_over_its_two_ends_eV": {"r²SCAN": [1.48, 1.07]}, "top_over_the_lowest_form_eV": {"r²SCAN": 1.48}}], "lowest_route_in_any_direction": {"hops_in_a_repeat": 14, "repeat_A": 3.35, "highest_hop": 3, "migration_barrier_eV": {"r²SCAN": 1.48, "PBEsol": 1.57, "RPBE": 1.38}}}], "at_the_boundary": [{"defect": "Sb in place of Si, with one Si vacancy", "searched": {"PET-MAD": {"starts": 146, "forms": 124, "paths": 458}, "r²SCAN": {"forms": 14, "paths": 8, "further_tops_looked_at": 6}}, "forms": [{"form": "A", "Sb": {"height_A": 0.11, "neighbours_A": {"Ni": [2.39, 2.49, 2.54, 2.66, 2.7, 2.72, 2.75, 2.99], "Si": [2.75, 2.95]}, "next_atom_beyond_those_A": 3.09, "Voronoi_volume_A3": 15.2, "from_the_nearest_Si_site_A": 0.55, "Bader_charge_e": 0.33}, "emptiest_Si_site_before_it_was_emptied": {"height_A": 0.97, "neighbours_A": {"Ni": [2.28, 2.29, 2.29, 2.31, 2.33], "Si": [2.5, 2.54, 2.6]}, "next_atom_beyond_those_A": 3.17, "Voronoi_volume_A3": 12.1}, "nearest_atom_to_that_site_now_A": 1.95, "Sb_to_that_A": 1.95, "over_the_lowest_form_eV": {"r²SCAN": 0.0}}, {"form": "B", "Sb": {"height_A": 2.11, "neighbours_A": {"Ni": [2.41, 2.44, 2.45, 2.46, 2.54, 2.59], "Si": [2.78, 2.89]}, "next_atom_beyond_those_A": 3.03, "Voronoi_volume_A3": 14.4, "from_the_nearest_Si_site_A": 0.21, "Bader_charge_e": 0.32}, "emptiest_Si_site_before_it_was_emptied": {"height_A": 0.41, "neighbours_A": {"Ni": [2.31, 2.33, 2.35, 2.35, 2.44, 2.64, 2.64], "Si": [2.5, 2.6, 2.66]}, "next_atom_beyond_those_A": 3.26, "Voronoi_volume_A3": 11.8}, "nearest_atom_to_that_site_now_A": 2.24, "Sb_to_that_A": 3.07, "over_the_lowest_form_eV": {"r²SCAN": 0.4}}, {"form": "C", "Sb": {"height_A": 1.8, "neighbours_A": {"Ni": [2.41, 2.43, 2.45, 2.46, 2.54, 2.55], "Si": [2.73, 2.8]}, "next_atom_beyond_those_A": 3.17, "Voronoi_volume_A3": 14.3, "from_the_nearest_Si_site_A": 0.15, "Bader_charge_e": 0.32}, "emptiest_Si_site_before_it_was_emptied": {"height_A": 0.97, "neighbours_A": {"Ni": [2.28, 2.29, 2.29, 2.31, 2.33], "Si": [2.5, 2.54, 2.6]}, "next_atom_beyond_those_A": 3.17, "Voronoi_volume_A3": 12.1}, "nearest_atom_to_that_site_now_A": 2.22, "Sb_to_that_A": 3.14, "over_the_lowest_form_eV": {"r²SCAN": 0.7}}, {"form": "D", "Sb": {"height_A": 1.88, "neighbours_A": {"Ni": [2.42, 2.43, 2.44, 2.49, 2.52, 2.56], "Si": [2.74, 2.86]}, "next_atom_beyond_those_A": 3.13, "Voronoi_volume_A3": 14.1, "from_the_nearest_Si_site_A": 0.06, "Bader_charge_e": 0.34}, "emptiest_Si_site_before_it_was_emptied": {"height_A": 1.93, "neighbours_A": {"Ni": [2.28, 2.29, 2.3, 2.34, 2.36, 2.4], "Si": [2.59, 2.66]}, "next_atom_beyond_those_A": 3.16, "Voronoi_volume_A3": 12.0}, "nearest_atom_to_that_site_now_A": 2.21, "Sb_to_that_A": 5.62, "over_the_lowest_form_eV": {"r²SCAN": 1.0}}, {"form": "E", "Sb": {"height_A": 0.56, "neighbours_A": {"Ni": [2.43, 2.45, 2.49, 2.49, 2.5, 2.78, 2.78], "Si": [2.69, 2.73, 2.85]}, "next_atom_beyond_those_A": 3.15, "Voronoi_volume_A3": 14.0, "from_the_nearest_Si_site_A": 0.15, "Bader_charge_e": 0.34}, "emptiest_Si_site_before_it_was_emptied": {"height_A": 2.24, "neighbours_A": {"Ni": [2.28, 2.32, 2.33, 2.39, 2.4, 2.44], "Si": [2.59, 2.66]}, "next_atom_beyond_those_A": 3.1, "Voronoi_volume_A3": 12.5}, "nearest_atom_to_that_site_now_A": 2.29, "Sb_to_that_A": 3.19, "over_the_lowest_form_eV": {"r²SCAN": 1.42}}], "main_hops": [{"hop": 1, "between_forms": ["B", "E"], "atoms_that_move_A": [["Sb", 2.98]], "Sb_at_the_top": {"height_A": 1.54, "neighbours_A": {"Ni": [2.34, 2.37, 2.41]}, "next_atom_beyond_those_A": 2.71, "Voronoi_volume_A3": 16.9, "Bader_charge_e": 0.37}, "top_over_its_two_ends_eV": {"r²SCAN": [1.65, 0.64]}, "top_over_the_lowest_form_eV": {"r²SCAN": 2.05}}, {"hop": 2, "between_forms": ["one that isn't listed", "E"], "atoms_that_move_A": [["Si", 3.4]], "Si_at_the_top": {"height_A": 1.3, "neighbours_A": {"Ni": [2.17, 2.21, 2.24, 2.28], "Si": [2.33, 2.58]}, "next_atom_beyond_those_A": 2.91, "Voronoi_volume_A3": 13.8, "Bader_charge_e": 0.41}, "top_over_the_lowest_form_eV": {"r²SCAN": 2.13}}, {"hop": 3, "between_forms": ["one that isn't listed", "one that isn't listed"], "atoms_that_move_A": [["Si", 3.22]], "Si_at_the_top": {"height_A": 1.76, "neighbours_A": {"Ni": [2.15, 2.17, 2.18, 2.27], "Si": [2.27, 2.44]}, "next_atom_beyond_those_A": 2.82, "Voronoi_volume_A3": 12.1, "Bader_charge_e": 0.44}, "top_over_the_lowest_form_eV": {"r²SCAN": 2.18}}, {"hop": 4, "between_forms": ["C", "D"], "atoms_that_move_A": [["Si", 3.06]], "Si_at_the_top": {"height_A": 1.64, "neighbours_A": {"Ni": [2.16, 2.18, 2.18, 2.3], "Si": [2.3, 2.5]}, "next_atom_beyond_those_A": 2.89, "Voronoi_volume_A3": 12.5, "Bader_charge_e": 0.45}, "top_over_its_two_ends_eV": {"r²SCAN": [1.52, 1.21]}, "top_over_the_lowest_form_eV": {"r²SCAN": 2.22}}], "lowest_route_along_[001]": {"hops_in_a_repeat": 28, "repeat_A": {"[001]": 5.57, "[1-10]": 6.11}, "highest_hop": 4, "migration_barrier_eV": {"r²SCAN": 2.22, "PBEsol": 2.26, "RPBE": 2.02}}, "lowest_route_along_[1-10]": {"hops_in_a_repeat": 28, "repeat_A": {"[001]": 5.57, "[1-10]": 6.11}, "highest_hop": 4, "migration_barrier_eV": {"r²SCAN": 2.22, "PBEsol": 2.26, "RPBE": 2.02}}}], "result": {"in the perfect crystal": {"migration_barrier_eV": {"r²SCAN": 1.48, "PBEsol": 1.57, "RPBE": 1.38}}, "along [001]": {"migration_barrier_eV": {"r²SCAN": 2.22, "PBEsol": 2.26, "RPBE": 2.02}}, "along [1-10]": {"migration_barrier_eV": {"r²SCAN": 2.22, "PBEsol": 2.26, "RPBE": 2.02}}, "segregation_energy_eV_negative_if_bound": {"r²SCAN": -0.89, "PBEsol": -0.94, "RPBE": -0.8}, "easiest_top_over_the_lowest_state_in_the_perfect_crystal_eV": {"r²SCAN": 1.33, "PBEsol": 1.32, "RPBE": 1.22}, "easiest_direction_less_the_perfect_crystal_eV": {"r²SCAN": 0.74, "PBEsol": 0.68, "RPBE": 0.64}, "agreement": "The methods agree on the sign. In r²SCAN, PBEsol and RPBE the migration barrier is higher along the boundary. They span 0.10 eV, or 14% of the largest.", "with_the_segregation_energy_counted": {"about": "That difference plus the segregation energy is the change in the activation energy of the flux that this defect carries, while it's dilute and in equilibrium with the perfect crystal. A strongly bound one soon fills its sites, and then gains less. Another defect may carry more.", "easiest_direction_less_the_perfect_crystal_eV": {"r²SCAN": -0.15, "PBEsol": -0.26, "RPBE": -0.16}, "agreement": "The methods agree on the sign. In r²SCAN, PBEsol and RPBE that flux has a lower activation energy along the boundary. They span 0.11 eV, or 42% of the largest."}, "log10_rates": {"about": "The common logarithm of (kT/h) exp(−E/kT), per second, with that migration barrier as E. The prefactor is assumed, and entropies and correlation are left out, so it may be off by a few powers of ten. It's for a defect that is already there.", "at_100_C": {"easiest direction": {"r²SCAN": -17.1, "PBEsol": -17.6, "RPBE": -14.4, "spread": 3.2}, "perfect crystal": {"r²SCAN": -7.1, "PBEsol": -8.3, "RPBE": -5.7, "spread": 2.6}}, "at_400_C": {"easiest direction": {"r²SCAN": -3.5, "PBEsol": -3.8, "RPBE": -2.0, "spread": 1.8}, "perfect crystal": {"r²SCAN": 2.1, "PBEsol": 1.4, "RPBE": 2.8, "spread": 1.4}}}}, "structures": {"of": "Sb in place of Si, with one Si vacancy, at the boundary, relaxed in r²SCAN", "cell_A": [[5.5689, 6.1081, 0.0], [-5.5689, 6.1081, 0.0], [0.0, 0.0, 25.0817]], "boundary_at_z_A": 12.54, "symbols": "Ni Ni Ni Ni Ni Ni Ni Ni Ni Ni Ni Ni Si Si Si Si Si Si Si Si Si Si Si Si Ni Ni Ni Ni Ni Ni Ni Ni Ni Ni Ni Ni Ni Ni Ni Ni Ni Ni Ni Ni Ni Ni Ni Ni Ni Ni Ni Ni Ni Ni Ni Ni Ni Ni Ni Ni Ni Ni Ni Ni Ni Ni Ni Ni Ni Ni Ni Ni Ni Ni Ni Ni Ni Ni Ni Ni Ni Ni Ni Ni Si Si Si Si Si Si Si Si Si Si Si Si Si Si Si Si Si Si Si Si Si Si Si Si Si Si Si Si Si Si Si Si Si Si Si Si Si Si Si Si Si Si Si Si Si Si Si Si Si Si Si Si Si Si Si Si Si Si Sb", "lowest_form_A": [[5.26, 5.53, 0.01], [3.11, 4.83, 1.3], [0.39, 1.62, 1.34], [3.17, 4.68, 23.75], [0.33, 1.78, 23.78], [2.47, 2.48, 25.08], [5.26, 11.64, 0.01], [3.11, 10.94, 1.3], [0.39, 7.73, 1.34], [3.17, 10.78, 23.75], [0.33, 7.89, 23.78], [2.47, 8.59, 25.08], [4.61, 3.31, 0.41], [3.81, 0.9, 0.97], [0.95, 5.47, 1.93], [3.74, 2.42, 23.15], [1.02, 3.96, 24.11], [1.82, 0.26, 24.67], [4.61, 9.42, 0.41], [3.81, 7.01, 0.97], [0.95, 11.58, 1.93], [3.74, 8.52, 23.15], [1.02, 10.06, 24.11], [1.82, 6.37, 24.67], [5.22, 3.77, 2.73], [2.46, 0.8, 2.87], [0.35, 5.93, 4.17], [3.14, 2.95, 4.2], [5.23, 1.98, 5.54], [2.45, 5.1, 5.58], [0.35, 4.11, 6.93], [3.14, 1.13, 7.04], [5.22, 0.18, 8.35], [2.44, 3.29, 8.35], [0.33, 2.31, 9.67], [3.13, 5.42, 9.76], [2.36, 1.44, 11.22], [5.21, 4.44, 11.08], [3.16, 3.6, 12.56], [0.29, 0.56, 12.55], [2.51, 1.23, 13.82], [5.13, 4.55, 13.93], [0.34, 2.31, 15.27], [3.1, 5.29, 15.43], [5.21, 0.16, 16.7], [2.43, 3.14, 16.75], [0.33, 4.12, 18.08], [3.11, 1.0, 18.12], [5.23, 2.01, 19.5], [2.44, 5.0, 19.55], [0.34, 5.99, 20.88], [3.12, 2.86, 20.92], [5.24, 3.84, 22.22], [2.44, 0.7, 22.35], [5.22, 9.88, 2.73], [2.46, 6.91, 2.86], [0.35, 12.05, 4.16], [3.13, 9.06, 4.19], [5.24, 8.08, 5.52], [2.45, 11.21, 5.57], [0.35, 10.22, 6.93], [3.13, 7.22, 6.99], [5.22, 6.25, 8.32], [2.47, 9.4, 8.34], [0.37, 8.39, 9.69], [3.15, 11.6, 9.76], [2.41, 7.53, 11.15], [5.27, 10.42, 11.2], [3.08, 9.76, 12.49], [0.32, 6.38, 12.52], [2.46, 7.32, 13.8], [5.22, 10.48, 13.88], [0.31, 8.44, 15.34], [3.12, 11.4, 15.38], [5.22, 6.28, 16.71], [2.43, 9.25, 16.73], [0.34, 10.23, 18.08], [3.11, 7.11, 18.12], [5.22, 8.12, 19.49], [2.44, 11.11, 19.54], [0.34, 12.1, 20.88], [3.12, 8.96, 20.92], [5.24, 9.95, 22.22], [2.44, 6.81, 22.35], [1.89, 3.08, 2.24], [4.67, 1.54, 3.27], [3.72, 5.18, 3.63], [0.95, 3.68, 4.64], [1.87, 1.25, 5.11], [4.64, 5.82, 6.07], [3.72, 3.39, 6.46], [0.94, 1.86, 7.45], [1.83, 5.54, 7.86], [4.65, 3.99, 8.88], [3.72, 1.63, 9.38], [0.9, 6.07, 10.27], [1.93, 3.67, 10.62], [3.72, 5.85, 12.1], [1.03, 2.73, 12.92], [1.81, 5.1, 13.54], [4.66, 0.57, 14.44], [3.67, 3.0, 14.8], [0.89, 4.54, 15.83], [1.86, 0.92, 16.16], [4.61, 2.42, 17.22], [3.71, 4.85, 17.64], [0.92, 0.29, 18.61], [1.86, 2.73, 19.01], [4.64, 4.27, 19.99], [3.72, 0.6, 20.43], [0.93, 2.1, 21.44], [1.88, 4.58, 21.81], [4.67, 0.03, 22.84], [1.89, 9.19, 2.24], [4.66, 7.65, 3.27], [3.72, 11.28, 3.64], [0.95, 9.78, 4.64], [1.86, 7.36, 5.09], [4.64, 11.94, 6.09], [3.73, 9.5, 6.44], [0.93, 7.98, 7.47], [1.84, 11.64, 7.86], [4.66, 10.15, 8.88], [3.7, 7.67, 9.24], [0.91, 12.25, 10.28], [1.88, 9.88, 10.53], [4.54, 8.27, 11.58], [3.73, 12.0, 12.08], [1.75, 11.3, 13.5], [4.59, 6.74, 14.47], [3.64, 9.1, 14.74], [0.9, 10.67, 15.81], [1.84, 7.03, 16.16], [4.62, 8.53, 17.18], [3.7, 10.96, 17.62], [0.92, 6.4, 18.61], [1.86, 8.84, 19.0], [4.64, 10.38, 19.99], [3.72, 6.71, 20.42], [0.93, 8.21, 21.45], [1.88, 10.69, 21.81], [4.67, 6.14, 22.84], [6.1, 2.64, 12.65]], "top_of_the_easiest_route_A": [[5.26, 5.53, 0.01], [3.11, 4.83, 1.3], [0.39, 1.62, 1.34], [3.17, 4.68, 23.75], [0.33, 1.78, 23.78], [2.47, 2.48, 25.08], [5.26, 11.64, 0.01], [3.11, 10.94, 1.3], [0.39, 7.73, 1.34], [3.17, 10.78, 23.75], [0.33, 7.89, 23.78], [2.47, 8.59, 25.08], [4.61, 3.31, 0.41], [3.81, 0.9, 0.97], [0.95, 5.47, 1.93], [3.74, 2.42, 23.15], [1.02, 3.96, 24.11], [1.82, 0.26, 24.67], [4.61, 9.42, 0.41], [3.81, 7.01, 0.97], [0.95, 11.58, 1.93], [3.74, 8.52, 23.15], [1.02, 10.06, 24.11], [1.82, 6.37, 24.67], [5.21, 3.78, 2.73], [2.45, 0.81, 2.86], [0.33, 5.95, 4.16], [3.12, 2.97, 4.19], [5.21, 2.0, 5.53], [2.43, 5.13, 5.57], [0.32, 4.14, 6.95], [3.11, 1.15, 7.0], [5.19, 0.19, 8.34], [2.45, 3.31, 8.32], [0.25, 2.31, 9.62], [3.16, 5.57, 9.73], [2.4, 1.33, 11.29], [5.2, 4.39, 11.27], [3.11, 3.63, 12.81], [0.28, 0.56, 12.52], [2.49, 1.24, 13.86], [5.18, 4.45, 13.92], [0.35, 2.22, 15.36], [3.09, 5.21, 15.3], [5.28, 0.15, 16.69], [2.46, 3.12, 16.8], [0.36, 4.12, 18.15], [3.15, 0.99, 18.12], [5.24, 2.0, 19.48], [2.47, 4.98, 19.53], [0.35, 5.97, 20.87], [3.15, 2.85, 20.92], [5.25, 3.84, 22.22], [2.45, 0.69, 22.35], [5.21, 9.88, 2.73], [2.44, 6.92, 2.86], [0.34, 12.06, 4.16], [3.12, 9.08, 4.2], [5.21, 8.12, 5.52], [2.43, 11.24, 5.56], [0.32, 10.25, 6.93], [3.1, 7.26, 6.99], [5.21, 6.3, 8.31], [2.4, 9.43, 8.36], [0.28, 8.48, 9.72], [3.06, 11.58, 9.77], [2.44, 7.61, 11.18], [5.07, 10.63, 11.16], [3.08, 9.77, 12.55], [0.36, 6.8, 12.4], [2.51, 7.45, 13.78], [5.14, 10.47, 13.82], [0.41, 8.4, 15.21], [3.14, 11.36, 15.3], [5.26, 6.23, 16.7], [2.48, 9.24, 16.77], [0.36, 10.22, 18.06], [3.14, 7.09, 18.15], [5.25, 8.1, 19.52], [2.45, 11.09, 19.53], [0.35, 12.08, 20.88], [3.13, 8.95, 20.92], [5.25, 9.94, 22.22], [2.44, 6.81, 22.35], [1.88, 3.09, 2.24], [4.65, 1.56, 3.27], [3.71, 5.19, 3.63], [0.93, 3.7, 4.64], [1.84, 1.27, 5.09], [4.62, 5.86, 6.06], [3.71, 3.42, 6.45], [0.92, 1.89, 7.42], [1.81, 5.58, 7.86], [4.62, 4.09, 8.89], [3.65, 1.58, 9.31], [0.86, 6.25, 10.25], [4.47, 2.21, 11.66], [3.65, 5.87, 12.26], [0.96, 2.69, 13.18], [6.73, -0.3, 14.18], [3.75, 2.87, 14.87], [0.79, 4.36, 15.92], [1.96, 0.87, 16.14], [4.69, 2.36, 17.14], [3.72, 4.84, 17.58], [0.94, 0.27, 18.6], [1.88, 2.69, 19.04], [4.66, 4.26, 19.98], [3.73, 0.59, 20.42], [0.94, 2.1, 21.46], [1.89, 4.58, 21.8], [4.68, 0.02, 22.84], [1.88, 9.2, 2.24], [4.65, 7.66, 3.27], [3.72, 11.3, 3.63], [0.93, 9.81, 4.64], [1.83, 7.38, 5.09], [4.63, 11.96, 6.07], [3.69, 9.53, 6.46], [0.9, 8.0, 7.46], [1.82, 11.68, 7.86], [4.58, 10.18, 8.87], [3.67, 7.74, 9.25], [0.84, 12.23, 10.28], [1.84, 9.88, 10.63], [4.59, 8.36, 11.6], [3.83, 12.04, 12.46], [0.96, 8.95, 12.91], [1.71, 11.32, 13.51], [4.63, 6.69, 14.48], [3.69, 9.09, 14.84], [0.95, 10.61, 15.81], [1.9, 7.03, 16.22], [4.65, 8.5, 17.26], [3.74, 10.98, 17.58], [0.94, 6.38, 18.6], [1.87, 8.82, 19.01], [4.63, 10.37, 20.0], [3.73, 6.68, 20.43], [0.93, 8.2, 21.44], [1.89, 10.68, 21.8], [4.68, 6.13, 22.84], [1.84, 3.78, 10.76]]}, "run_times": ["search for forms and paths on the learned potential PET-MAD (143 atoms): 1,619 s on 16 vCPUs (AMD EPYC).", "r²SCAN relaxations of forms, paths and saddles in the DFT code, 10 runs (143 atoms): 9 to 74 s each on one H100.", "force constants on the learned potential PET-MAD, from which DFT's optimiser starts, 7 runs (143 atoms): 35 to 137 s each on 8 vCPUs (AMD EPYC, Intel Xeon).", "search for forms and paths on the learned potential PET-MAD, 11 runs (95 to 143 atoms): 2 to 598 s each on 8 vCPUs (AMD EPYC, Intel Xeon).", "r²SCAN single point, with a search for lower electronic states, in the DFT code, 9 runs (143 atoms): 37 to 53 s each on one H100.", "PBEsol stresses of the perfect crystal, for its lattice, in the DFT code (8 atoms): 54 s on 16 vCPUs (AMD EPYC).", "PBEsol single point, with a search for lower electronic states, in the DFT code, 3 runs (143 atoms): 20 to 26 s each on one H100.", "RPBE stresses of the perfect crystal, for its lattice, in the DFT code (8 atoms): 49 s on 16 vCPUs (AMD EPYC).", "RPBE single point, with a search for lower electronic states, in the DFT code, 3 runs (143 atoms): 19 to 20 s each on one H100.", "r²SCAN single point, with a search for lower electronic states, in the DFT code (144 atoms): 32 s on one H200.", "PBEsol single point, with a search for lower electronic states, in the DFT code (144 atoms): 21 s on one H200.", "RPBE single point, with a search for lower electronic states, in the DFT code (144 atoms): 19 s on one H200.", "r²SCAN relaxations of forms, paths and saddles in the DFT code, 9 runs (95 atoms): 159 to 625 s each on 8 vCPUs (AMD EPYC, AMD EPYC 9755).", "r²SCAN single point, with a search for lower electronic states, in the DFT code, 6 runs (95 to 96 atoms): 413 to 696 s each on 8 vCPUs (AMD EPYC, AMD EPYC 9755).", "PBEsol single point, with a search for lower electronic states, in the DFT code, 3 runs (95 to 96 atoms): 172 to 284 s each on 8 vCPUs (AMD EPYC, AMD EPYC 9755).", "RPBE single point, with a search for lower electronic states, in the DFT code, 3 runs (95 to 96 atoms): 156 to 269 s each on 8 vCPUs (AMD EPYC, AMD EPYC 9755)."]}